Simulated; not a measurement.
{"material": "R-3m GeSb₂Te₄(0001) on Pna2₁ CdP₂(100)", "family": "junctions of semiconductors and insulators", "design": {"substrate": "CdP2", "film": "GeSb2Te4", "fit": 1}, "method": "One abrupt interface between two stoichiometric slabs in vacuum, at 0 K, with the film strained to the substrate. Indices are on the axes of each space group's standard setting. Each crystal was relaxed beforehand in r²SCAN+rVV10 in VASP. The learned potential PET-MAD ranked its faces and endings, and with D3 chose the arrangement, and but for magnetic metals and some other magnets set the film's thinning and inner displacements and each slab's far face, which DFT holds as they are. r²SCAN+rVV10 in our DFT code (PAW, 480 eV, dipole correction) relaxed up to 6 Å on each side of the interface, and the same atoms of each slab alone, for up to three pairs of endings. The values are those of the pair with the highest work of separation less the cost of its two cuts, which is the potential's less what the bare slabs gain in DFT. Band edges are those of the unstrained bulk crystals in HSE06, plus any spin–orbit shift, lined up by the atoms' potentials in each slab's middle, and followed to the interface along any field there. The spin–orbit shifts of GeSb₂Te₄ are HSE06's own, on that build. They're how far the whole zone's edges move, against the mean potential, when the coupling is turned on. The spin–orbit shifts of CdP₂ are from r²SCAN in VASP.", "check_against_measurements": {"summary": "The valence offsets were compared with published measurements on 103 pairs, whatever face was measured, and the conduction offsets on 40, many of them derived from measured gaps. They were 0.91 and 0.93 eV off (root mean square). Half of the valence offsets were within 0.38 eV, but 19 missed by over 1 eV, and the worst by 3.9 eV. Sorted afterwards, those with a face that is said to be made neutral by a partly filled plane, or with a warning of a field, did no better than predicting no change, and those with a gap of over 6 eV were about 1.2 eV off. The work and the dipole are unchecked. About a fifth of the library was added after this comparison: most of its magnets, ordered alloys and semimetals, every crystal of over 24 atoms, and those with Pr, Nd or a noble gas.", "properties": {"valence offset": {"bar": "missed, with a mean error in a change of 0.92 eV, against a bar of 0.35 and 1.76 for predicting no change", "least_change_taken_as_resolved": "0.95 eV"}, "conduction offset": {"bar": "missed, with a mean error in a change of 0.70 eV, against a bar of 0.35 and 1.42 for predicting no change", "least_change_taken_as_resolved": "0.95 eV"}}}, "known_limit": "Our DFT code often warns that a k-mesh, which is shifted off Γ, lacks the crystal's symmetry. For 107 bulk crystals with that warning, the HSE06 gaps were within 0.1 eV of VASP's. Its effect on the slabs is untested.", "warnings": ["GeSb₂Te₄ is a small ordered cell, which stands for a crystal whose mixed atoms are usually disordered. Its gap and band edges may differ from a random one's by a few tenths of an eV.", "Nothing tests how far the two crystals would react in time, or whether this interface could be grown. Other faces, endings or oxygen contents can give very different values."], "caution": "Some of these results are doubtful; see the notes after them.", "substrate": {"formula": "CdP2", "space_group": "Pna2_1", "lattice_lengths_A": [9.919, 5.402, 5.17], "face": "(100)", "cells_in_the_ending": 1, "outer_planes_before_relaxing": "Cd, P at 0.3 Å, P₂ at 1.5 Å, P at 2.7 Å", "on_the_relaxed_bare_face": "each element's outermost atom lies at a depth of 0.0 Å for P and 0.3 Å for Cd", "hse06_gap_eV": 2.1, "r2scan_rvv10_gap_without_spin_orbit_coupling_eV": 1.6, "spin_orbit_coupling_included": true, "bare_ionisation_energy_eV": 5.06, "bare_electron_affinity_eV": 2.96}, "film": {"formula": "GeSb2Te4", "space_group": "R-3m", "lattice_lengths_A": [4.26, 4.26, 41.25], "face": "(0001)", "cells_in_the_ending": 1, "outer_planes_before_relaxing": "Te, Sb at 1.7 Å", "on_the_relaxed_bare_face": "each element's outermost atom lies at a depth of 0.0 Å for Te, 1.7 Å for Sb and 5.4 Å for Ge", "note": "The lattice lengths are the unstrained crystal's, and the bare levels the strained film's.", "hse06_gap_eV": 0.12, "r2scan_rvv10_gap_without_spin_orbit_coupling_eV": 0.31, "spin_orbit_coupling_included": true, "bare_ionisation_energy_eV": 4.55, "bare_electron_affinity_eV": 4.43}, "fit": "9 cells of GeSb₂Te₄(0001) on 5 of CdP₂(100), with [10-10] along [01-1], in 139.7 Å² and 246 atoms; the film is strained by +2.3% and −3.5% in the plane and +0.9% along its normal", "values": {"valence_offset_eV": 0.39, "conduction_offset_eV": -1.58, "work_of_separation_J_per_m2": 0.4, "shortest_distance_across_A": 2.95, "interface_dipole_eV": -0.12, "alignment": "straddling (type I), with the lower conduction edge in GeSb₂Te₄ and the higher valence edge in GeSb₂Te₄"}, "standard_errors": {}, "definitions": {"valence_offset_eV": "The film's valence edge less the substrate's.", "conduction_offset_eV": "The film's conduction edge less the substrate's.", "work_of_separation_J_per_m2": "The energy to part the interface into two relaxed slabs, with the film still strained.", "shortest_distance_across_A": "The shortest distance between an atom of the substrate and one of the film.", "interface_dipole_eV": "How far joining raises the film's levels against the substrate's, from where a common vacuum level puts them."}, "search": ["the learned potential PET-MAD, with D3's dispersion, relaxed 32 placings, and has a work of separation of 0.48 J/m² for this one", "CdP₂ ends, before relaxing and in one cell of its face, in Cd, P at 0.3 Å, P₂ at 1.5 Å, P at 2.7 Å", "GeSb₂Te₄ ends, before relaxing and in one cell of its face, in Te, Sb at 1.7 Å"], "other_endings": [], "bonding": "shortest distance across 2.95 Å (Te–Cd, the film's atom first); contacts within 1.17 times their covalent radii and 0.7 Å of both atoms' shortest: Te–Cd 2.9 per nm² at 2.95–3.11 Å", "structure": {"cell_A": [[5.17, 5.402, 0.0], [-15.51, 10.805, 0.0], [0.0, 0.0, 60.48]], "symbols": "Cd P P P P Cd Cd P P P P Cd Cd P P P P Cd Cd P P P P Cd Cd P P P P Cd Cd P P P P Cd Cd P P P P Cd Cd P P P P Cd Cd P P P P Cd Cd P P P P Cd Cd P P P P Cd Cd P P P P Cd Cd P P P P Cd Cd P P P P Cd Cd P P P P Cd Cd P P P P Cd Cd P P P P Cd Cd P P P P Cd Cd P P P P Cd Cd P P P P Cd Te Sb Te Ge Te Sb Te Te Sb Te Ge Te Sb Te Te Sb Te Ge Te Sb Te Te Sb Te Ge Te Sb Te Te Sb Te Ge Te Sb Te Te Sb Te Ge Te Sb Te Te Sb Te Ge Te Sb Te Te Sb Te Ge Te Sb Te Te Sb Te Ge Te Sb Te Te Sb Te Ge Te Sb Te Te Sb Te Ge Te Sb Te Te Sb Te Ge Te Sb Te Te Sb Te Ge Te Sb Te Te Sb Te Ge Te Sb Te Te Sb Te Ge Te Sb Te Te Sb Te Ge Te Sb Te Te Sb Te Ge Te Sb Te Te Sb Te Ge Te Sb Te", "substrate_atoms": 120, "positions_from_the_learned_potential_A": [[-7.55, 11.45, 8.04], [-10.99, 7.9, 7.75], [-12.1, 9.24, 9.04], [-9.63, 12.3, 9.2], [-8.55, 13.82, 10.3], [-10.33, 15.65, 10.64], [-7.75, 12.96, 12.54], [-5.96, 11.12, 12.87], [-12.15, 9.58, 14.0], [-9.57, 12.03, 14.12], [-13.72, 10.49, 15.24], [-10.34, 14.05, 15.58], [-7.75, 11.35, 17.5], [-11.13, 7.79, 17.83], [-12.15, 9.33, 18.95], [-9.57, 12.28, 19.08], [-8.55, 13.82, 20.2], [-10.34, 15.67, 20.54], [-7.76, 12.99, 22.47], [-5.99, 11.14, 22.74], [-12.16, 9.59, 23.92], [-9.52, 11.98, 24.06], [-13.66, 10.56, 25.21], [-10.27, 14.08, 25.36], [-2.38, 6.05, 8.04], [-0.65, 7.9, 7.75], [-1.76, 9.24, 9.04], [-4.46, 6.9, 9.2], [-3.38, 8.42, 10.3], [-5.16, 10.25, 10.64], [-2.58, 7.56, 12.54], [-0.79, 5.72, 12.87], [-1.81, 9.58, 14.0], [-4.4, 6.63, 14.12], [-3.38, 10.49, 15.24], [-5.17, 8.64, 15.58], [-2.58, 5.94, 17.5], [-0.79, 7.79, 17.83], [-1.81, 9.33, 18.95], [-4.4, 6.88, 19.08], [-3.38, 8.42, 20.2], [-5.17, 10.26, 20.54], [-2.58, 7.57, 22.46], [-0.81, 5.73, 22.76], [-1.83, 9.58, 23.92], [-4.37, 6.56, 24.03], [-3.29, 10.58, 25.22], [-5.07, 8.67, 25.29], [-7.55, 6.05, 8.04], [-5.82, 7.9, 7.75], [-6.93, 9.24, 9.04], [-9.63, 6.9, 9.2], [-8.55, 8.42, 10.3], [-10.33, 10.25, 10.64], [-7.75, 7.56, 12.54], [-5.96, 5.72, 12.87], [-6.98, 9.58, 14.0], [-4.4, 12.03, 14.12], [-8.55, 10.49, 15.24], [-10.34, 8.64, 15.58], [-7.75, 5.94, 17.5], [-5.96, 7.79, 17.83], [-6.98, 9.33, 18.95], [-9.57, 6.88, 19.08], [-8.55, 8.42, 20.2], [-10.34, 10.26, 20.54], [-7.74, 7.54, 22.43], [-5.97, 5.69, 22.78], [-7.0, 9.58, 23.84], [-4.37, 11.98, 23.99], [-8.42, 10.53, 25.22], [-10.23, 8.65, 25.34], [-12.72, 11.45, 8.04], [-10.99, 13.3, 7.75], [3.41, 3.84, 9.04], [0.71, 1.5, 9.2], [1.79, 3.02, 10.3], [0.01, 4.85, 10.64], [-12.92, 12.96, 12.54], [-11.13, 11.12, 12.87], [3.36, 4.18, 14.0], [0.77, 1.23, 14.12], [1.79, 5.08, 15.24], [0.0, 3.24, 15.58], [-12.92, 11.35, 17.5], [-11.13, 13.19, 17.83], [3.36, 3.93, 18.95], [0.77, 1.48, 19.08], [1.79, 3.02, 20.2], [0.0, 4.86, 20.54], [-12.9, 12.95, 22.44], [-11.12, 11.12, 22.79], [3.32, 4.18, 23.86], [0.8, 1.17, 23.99], [1.91, 5.16, 25.22], [0.11, 3.27, 25.28], [2.79, 6.05, 8.04], [-0.65, 2.5, 7.75], [-1.76, 3.84, 9.04], [0.71, 6.9, 9.2], [-3.38, 3.02, 10.3], [-5.16, 4.85, 10.64], [-2.58, 2.16, 12.54], [4.38, 5.72, 12.87], [-1.81, 4.18, 14.0], [0.77, 6.63, 14.12], [-3.38, 5.08, 15.24], [0.0, 8.64, 15.58], [2.59, 5.94, 17.5], [-0.79, 2.38, 17.83], [-1.81, 3.93, 18.95], [0.77, 6.88, 19.08], [-3.38, 3.02, 20.2], [-5.17, 4.86, 20.54], [-2.59, 2.16, 22.45], [4.35, 5.72, 22.74], [-1.83, 4.18, 23.87], [0.8, 6.58, 24.02], [-3.3, 5.11, 25.21], [0.09, 8.64, 25.42], [-6.58, 7.5, 52.73], [-8.93, 8.11, 51.02], [-3.24, 11.11, 48.99], [-6.76, 7.51, 47.33], [-9.08, 8.11, 45.63], [-7.37, 9.91, 43.6], [-6.82, 7.51, 41.89], [-9.0, 8.11, 38.89], [-3.28, 11.11, 37.19], [-6.75, 7.51, 35.16], [-9.06, 8.11, 33.46], [-7.39, 9.88, 31.81], [-6.84, 7.48, 29.85], [-9.29, 8.09, 28.07], [-9.45, 10.5, 52.73], [-11.8, 11.11, 51.02], [-11.28, 8.71, 48.99], [-9.63, 10.51, 47.33], [-11.95, 11.11, 45.63], [-10.24, 12.91, 43.6], [-9.7, 10.51, 41.89], [-11.87, 11.11, 38.89], [-11.33, 8.71, 37.19], [-9.62, 10.51, 35.16], [-11.93, 11.11, 33.46], [-10.27, 12.94, 31.75], [-9.75, 10.56, 29.73], [-12.02, 11.14, 28.01], [-5.43, 11.7, 52.73], [-7.78, 12.31, 51.02], [-7.26, 9.91, 48.99], [-5.61, 11.71, 47.33], [-7.93, 12.31, 45.63], [-11.39, 8.71, 43.6], [-5.67, 11.72, 41.89], [-7.85, 12.31, 38.89], [-7.31, 9.91, 37.19], [-5.6, 11.71, 35.16], [-7.91, 12.31, 33.46], [-11.42, 8.73, 31.75], [-5.78, 11.8, 29.81], [-8.07, 12.42, 28.01], [-12.32, 13.5, 52.73], [0.84, 3.3, 51.02], [-14.16, 11.71, 48.99], [-12.51, 13.51, 47.33], [0.69, 3.31, 45.63], [2.4, 5.11, 43.6], [-12.57, 13.52, 41.89], [0.77, 3.31, 38.89], [-14.2, 11.71, 37.19], [-12.49, 13.51, 35.16], [0.71, 3.31, 33.46], [2.35, 5.08, 31.81], [-12.55, 13.47, 29.81], [0.47, 3.26, 28.14], [-8.3, 14.7, 52.73], [-10.65, 15.31, 51.02], [-10.13, 12.91, 48.99], [-8.48, 14.72, 47.33], [-10.8, 15.31, 45.63], [-14.26, 11.71, 43.6], [-8.55, 14.72, 41.89], [-10.72, 15.31, 38.89], [-10.18, 12.91, 37.19], [-8.47, 14.71, 35.16], [-10.78, 15.32, 33.46], [-14.33, 11.74, 31.79], [-8.59, 14.73, 29.69], [-11.0, 15.25, 28.02], [0.32, 5.7, 52.73], [-2.03, 6.31, 51.02], [-1.52, 3.91, 48.99], [0.13, 5.71, 47.33], [-2.18, 6.31, 45.63], [-0.47, 8.11, 43.6], [0.07, 5.71, 41.89], [-2.1, 6.31, 38.89], [-1.56, 3.91, 37.19], [0.15, 5.71, 35.16], [-2.17, 6.31, 33.46], [-0.5, 8.14, 31.75], [0.0, 5.82, 29.77], [-2.28, 6.42, 28.01], [-0.83, 1.5, 52.73], [1.99, 7.51, 51.02], [2.5, 5.11, 48.99], [-1.02, 1.51, 47.33], [1.84, 7.51, 45.63], [-1.62, 3.91, 43.6], [-1.08, 1.51, 41.89], [1.92, 7.51, 38.89], [2.46, 5.11, 37.19], [-1.0, 1.51, 35.16], [1.86, 7.51, 33.46], [-1.64, 3.9, 31.76], [-1.15, 1.56, 29.85], [1.65, 7.57, 27.97], [-2.56, 8.7, 52.73], [-4.91, 9.31, 51.02], [-4.39, 6.91, 48.99], [-2.74, 8.71, 47.33], [-5.06, 9.31, 45.63], [-3.34, 11.11, 43.6], [-2.8, 8.71, 41.89], [-4.97, 9.31, 38.89], [-4.43, 6.91, 37.19], [-2.72, 8.71, 35.16], [-5.04, 9.31, 33.46], [-3.41, 11.12, 31.82], [-2.8, 8.72, 29.76], [-5.29, 9.25, 28.12], [-3.71, 4.5, 52.73], [-6.06, 5.11, 51.02], [-0.37, 8.11, 48.99], [-3.89, 4.51, 47.33], [-6.2, 5.11, 45.63], [-4.49, 6.91, 43.6], [-3.95, 4.51, 41.89], [-6.12, 5.11, 38.89], [-0.41, 8.11, 37.19], [-3.87, 4.51, 35.16], [-6.19, 5.11, 33.46], [-4.54, 6.94, 31.76], [-4.0, 4.54, 29.65], [-6.32, 5.11, 27.99]], "relaxed_positions_A": [[-7.55, 11.45, 8.04], [-10.99, 7.9, 7.75], [-12.1, 9.24, 9.04], [-9.63, 12.3, 9.2], [-8.55, 13.82, 10.3], [-10.33, 15.65, 10.64], [-7.75, 12.96, 12.54], [-5.96, 11.12, 12.87], [-12.15, 9.58, 14.0], [-9.57, 12.03, 14.12], [-13.72, 10.49, 15.24], [-10.34, 14.05, 15.58], [-7.75, 11.35, 17.5], [-11.13, 7.79, 17.83], [-12.15, 9.33, 18.95], [-9.57, 12.28, 19.08], [-8.55, 13.82, 20.2], [-10.34, 15.67, 20.54], [-7.76, 12.97, 22.47], [-5.99, 11.12, 22.76], [-12.21, 9.6, 23.95], [-9.54, 11.99, 24.07], [-13.67, 10.61, 25.26], [-10.25, 14.12, 25.28], [-2.38, 6.05, 8.04], [-0.65, 7.9, 7.75], [-1.76, 9.24, 9.04], [-4.46, 6.9, 9.2], [-3.38, 8.42, 10.3], [-5.16, 10.25, 10.64], [-2.58, 7.56, 12.54], [-0.79, 5.72, 12.87], [-1.81, 9.58, 14.0], [-4.4, 6.63, 14.12], [-3.38, 10.49, 15.24], [-5.17, 8.64, 15.58], [-2.58, 5.94, 17.5], [-0.79, 7.79, 17.83], [-1.81, 9.33, 18.95], [-4.4, 6.88, 19.08], [-3.38, 8.42, 20.2], [-5.17, 10.26, 20.54], [-2.59, 7.56, 22.46], [-0.81, 5.7, 22.79], [-1.89, 9.6, 23.93], [-4.39, 6.58, 24.04], [-3.3, 10.63, 25.28], [-5.04, 8.72, 25.24], [-7.55, 6.05, 8.04], [-5.82, 7.9, 7.75], [-6.93, 9.24, 9.04], [-9.63, 6.9, 9.2], [-8.55, 8.42, 10.3], [-10.33, 10.25, 10.64], [-7.75, 7.56, 12.54], [-5.96, 5.72, 12.87], [-6.98, 9.58, 14.0], [-4.4, 12.03, 14.12], [-8.55, 10.49, 15.24], [-10.34, 8.64, 15.58], [-7.75, 5.94, 17.5], [-5.96, 7.79, 17.83], [-6.98, 9.33, 18.95], [-9.57, 6.88, 19.08], [-8.55, 8.42, 20.2], [-10.34, 10.26, 20.54], [-7.75, 7.54, 22.44], [-5.98, 5.7, 22.79], [-7.03, 9.59, 23.88], [-4.39, 12.0, 24.01], [-8.44, 10.57, 25.27], [-10.23, 8.7, 25.28], [-12.72, 11.45, 8.04], [-10.99, 13.3, 7.75], [3.41, 3.84, 9.04], [0.71, 1.5, 9.2], [1.79, 3.02, 10.3], [0.01, 4.85, 10.64], [-12.92, 12.96, 12.54], [-11.13, 11.12, 12.87], [3.36, 4.18, 14.0], [0.77, 1.23, 14.12], [1.79, 5.08, 15.24], [0.0, 3.24, 15.58], [-12.92, 11.35, 17.5], [-11.13, 13.19, 17.83], [3.36, 3.93, 18.95], [0.77, 1.48, 19.08], [1.79, 3.02, 20.2], [0.0, 4.86, 20.54], [-12.91, 12.95, 22.44], [-11.13, 11.11, 22.81], [3.29, 4.19, 23.9], [0.77, 1.19, 24.0], [1.9, 5.2, 25.29], [0.13, 3.31, 25.24], [2.79, 6.05, 8.04], [-0.65, 2.5, 7.75], [-1.76, 3.84, 9.04], [0.71, 6.9, 9.2], [-3.38, 3.02, 10.3], [-5.16, 4.85, 10.64], [-2.58, 2.16, 12.54], [4.38, 5.72, 12.87], [-1.81, 4.18, 14.0], [0.77, 6.63, 14.12], [-3.38, 5.08, 15.24], [0.0, 8.64, 15.58], [2.59, 5.94, 17.5], [-0.79, 2.38, 17.83], [-1.81, 3.93, 18.95], [0.77, 6.88, 19.08], [-3.38, 3.02, 20.2], [-5.17, 4.86, 20.54], [-2.6, 2.15, 22.45], [4.34, 5.71, 22.76], [-1.87, 4.17, 23.91], [0.78, 6.59, 24.05], [-3.32, 5.15, 25.26], [0.08, 8.69, 25.32], [-6.58, 7.5, 52.77], [-8.93, 8.11, 51.06], [-3.24, 11.11, 49.03], [-6.76, 7.51, 47.37], [-9.08, 8.11, 45.67], [-7.37, 9.91, 43.64], [-6.83, 7.51, 41.93], [-9.0, 8.11, 38.93], [-3.29, 11.11, 37.23], [-6.75, 7.51, 35.2], [-9.06, 8.11, 33.5], [-7.38, 9.89, 31.85], [-6.85, 7.49, 29.87], [-9.26, 8.11, 28.1], [-9.45, 10.5, 52.77], [-11.8, 11.11, 51.06], [-11.29, 8.71, 49.03], [-9.64, 10.51, 47.37], [-11.95, 11.11, 45.67], [-10.24, 12.91, 43.64], [-9.7, 10.52, 41.93], [-11.87, 11.11, 38.93], [-11.33, 8.71, 37.23], [-9.62, 10.51, 35.2], [-11.93, 11.11, 33.5], [-10.25, 12.93, 31.79], [-9.76, 10.56, 29.74], [-12.02, 11.15, 28.02], [-5.43, 11.7, 52.77], [-7.78, 12.31, 51.06], [-7.27, 9.91, 49.03], [-5.62, 11.71, 47.37], [-7.93, 12.31, 45.67], [-11.39, 8.71, 43.64], [-5.68, 11.72, 41.93], [-7.85, 12.31, 38.93], [-7.31, 9.91, 37.23], [-5.6, 11.71, 35.2], [-7.91, 12.31, 33.5], [-11.41, 8.74, 31.79], [-5.78, 11.8, 29.83], [-8.06, 12.41, 27.99], [-12.33, 13.5, 52.77], [0.83, 3.31, 51.06], [-14.16, 11.71, 49.03], [-12.51, 13.52, 47.37], [0.69, 3.31, 45.67], [2.4, 5.11, 43.64], [-12.57, 13.52, 41.93], [0.77, 3.31, 38.93], [-14.2, 11.71, 37.23], [-12.49, 13.51, 35.2], [0.7, 3.31, 33.5], [2.36, 5.09, 31.85], [-12.57, 13.5, 29.81], [0.48, 3.29, 28.17], [-8.3, 14.7, 52.77], [-10.65, 15.31, 51.06], [-10.14, 12.91, 49.03], [-8.49, 14.72, 47.37], [-10.8, 15.32, 45.67], [-14.26, 11.71, 43.64], [-8.55, 14.72, 41.93], [-10.72, 15.31, 38.93], [-10.18, 12.91, 37.23], [-8.47, 14.71, 35.2], [-10.79, 15.32, 33.5], [-14.31, 11.75, 31.82], [-8.59, 14.73, 29.71], [-10.98, 15.3, 28.06], [0.31, 5.7, 52.77], [-2.04, 6.31, 51.06], [-1.52, 3.91, 49.03], [0.13, 5.71, 47.37], [-2.19, 6.31, 45.67], [-0.48, 8.11, 43.64], [0.07, 5.71, 41.93], [-2.11, 6.31, 38.93], [-1.56, 3.91, 37.23], [0.14, 5.71, 35.2], [-2.17, 6.31, 33.5], [-0.49, 8.15, 31.78], [-0.01, 5.82, 29.79], [-2.27, 6.41, 27.99], [-0.84, 1.5, 52.77], [1.98, 7.51, 51.06], [2.5, 5.11, 49.03], [-1.02, 1.51, 47.37], [1.84, 7.51, 45.67], [-1.62, 3.91, 43.64], [-1.08, 1.51, 41.93], [1.92, 7.51, 38.93], [2.46, 5.11, 37.23], [-1.0, 1.51, 35.2], [1.85, 7.51, 33.5], [-1.64, 3.92, 31.8], [-1.15, 1.55, 29.88], [1.69, 7.56, 28.01], [-2.56, 8.7, 52.77], [-4.91, 9.31, 51.06], [-4.39, 6.91, 49.03], [-2.74, 8.71, 47.37], [-5.06, 9.31, 45.67], [-3.35, 11.11, 43.64], [-2.81, 8.71, 41.93], [-4.98, 9.31, 38.93], [-4.44, 6.91, 37.23], [-2.73, 8.71, 35.2], [-5.04, 9.31, 33.5], [-3.4, 11.13, 31.85], [-2.8, 8.72, 29.78], [-5.26, 9.28, 28.15], [-3.71, 4.5, 52.77], [-6.06, 5.11, 51.06], [-0.37, 8.11, 49.03], [-3.89, 4.51, 47.37], [-6.21, 5.11, 45.67], [-4.5, 6.91, 43.64], [-3.95, 4.51, 41.93], [-6.13, 5.11, 38.93], [-0.42, 8.11, 37.23], [-3.88, 4.51, 35.2], [-6.19, 5.11, 33.5], [-4.52, 6.93, 31.79], [-4.0, 4.53, 29.66], [-6.32, 5.12, 28.01]], "largest_force_eV_per_A": 0.015}, "notes_on_the_results": {"warnings": ["Spin–orbit coupling may close or invert GeSb₂Te₄'s gap, so its edges may be out by a few tenths of an eV.", "The comparison with measurements had no search of the whole zone, and took every spin–orbit shift from r²SCAN, so it doesn't test how the edges of GeSb₂Te₄ are found here."]}, "run_times": ["structure search with the learned potential PET-MAD and D3 (246 atoms): 511 s on 16 vCPUs (AMD EPYC).", "r²SCAN+rVV10 potentials and edges of a bulk crystal in our DFT code, 2 runs (7 to 12 atoms): 7 to 18 s each on 16 vCPUs (AMD EPYC, Intel Xeon).", "HSE06 band edges of a bulk crystal in our DFT code, 2 runs (7 to 12 atoms): 13 to 31 s each on 16 vCPUs (AMD EPYC).", "r²SCAN+rVV10 relaxation of a slab in our DFT code, 3 runs (120 to 246 atoms): 114 to 1,643 s each on 16 vCPUs (AMD EPYC, Intel Xeon).", "r²SCAN+rVV10 single point of a slab in our DFT code (246 atoms): 331 s on 60 vCPUs (AMD EPYC).", "r²SCAN+rVV10 single point of a slab in our DFT code, 2 runs (120 to 126 atoms): 98 to 342 s each on 16 vCPUs (AMD EPYC).", "HSE06 band edges of CdP₂, at listed points and over the zone, in our DFT code (12 atoms): 26 s on 16 vCPUs (AMD EPYC).", "HSE06 band edges of GeSb₂Te₄, at listed points and over the zone, in our DFT code (7 atoms): 35 s on 16 vCPUs (Intel Xeon).", "HSE06 band edges of GeSb₂Te₄ over the zone, without and with spin–orbit coupling, each started from r²SCAN, in our DFT code (7 atoms): 131 s on 16 vCPUs (Intel Xeon)."]}